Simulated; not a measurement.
{"formula": "Mg2Au9Zn3", "space_group": "C222", "property": "plasma frequency and Fermi velocity", "method": {"name": "r²SCAN", "program": "The DFT code and BoltzTraP2 26.3.1", "known_error": "In our tests on 28 metals, its plasma frequencies missed the measured ones by 13% in the median and were mostly too high, most of all in the magnets Fe and FeSn, at 1.7 and 2.6 times the measured."}, "notes": ["BoltzTraP2 interpolated the bands from 7515 irreducible k-points. The sums over the Fermi surface are at 300 K, without spin–orbit coupling. The plasma frequency is Drude's, unscreened. All electrons are taken to have one mean free path λ, which isn't calculated. Correlations that make electrons heavier are left out."], "values": {"plasma_frequency_eV": 6.19, "rms_fermi_velocity_1e5_m_per_s": 9.54, "resistivity_times_mean_free_path_1e-16_ohm_m2": 13.0, "lowest_plasma_frequency_eV": 5.76, "highest_plasma_frequency_eV": 6.55, "resistivity_times_mean_free_path_along_best_axis_1e-16_ohm_m2": 11.4, "resistivity_times_mean_free_path_along_worst_axis_1e-16_ohm_m2": 14.3}, "structure": {"cell": {"a": 5.365, "b": 9.59, "c": 9.607}, "sites": [["Mg", "4k", 0.25, 0.25, 0.2357], ["Au", "2a", 0, 0, 0], ["Au", "4k", 0.25, 0.25, 0.5265], ["Au", "4k", 0.25, 0.25, 0.9454], ["Au", "8l", 0.2478, 0.4602, 0.739], ["Zn", "2b", 0, 0.5, 0], ["Zn", "2c", 0.5, 0, 0.5], ["Zn", "2d", 0, 0, 0.5]], "relaxed_in": "r²SCAN", "starting_structure": "a guess, made by putting other elements into another crystal's structure, and relaxing or resizing it with learned potentials"}, "ground_state": {"method": "r²SCAN", "program": "dft", "energy_above_hull_meV_per_atom": 66, "magnetic_order": "none"}, "notes_on_the_results": {"notes": ["The plasma frequency is 6.55 eV along a, 6.24 along c and 5.76 along b, with a root mean square of 6.19. On their own k-mesh, these sums have 0.28 states per eV and atom at the Fermi level.", "The resistivity times λ is 11.4 × 10⁻¹⁶ Ω m² along a, 13.7 along c and 14.3 along b, with a harmonic mean of 13.0."]}, "run_times": {"this_property": ["r²SCAN single point with band energies, 24 runs (14 atoms, 180 k-points): from 10 s (bands at 65 k-points) to 3.8 min (bands at 694 k-points) on 16 vCPUs, summing to 38 min.", "BoltzTraP2, band interpolation and Boltzmann transport, 5 runs (14 atoms, 6 bands): from 12 s (154 irreducible k-points) to 68 s (2,778 irreducible k-points) on 4 vCPUs (AMD EPYC), summing to 2.3 min.", "BoltzTraP2, band interpolation and Boltzmann transport (14 atoms, 6 bands, 7,515 irreducible k-points): 2.9 min on 32 vCPUs (Intel Xeon).", "Together these used 12 vCPU-hours."]}}